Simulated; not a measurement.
{"series": "Local modes of H_i in wurtzite AlN, by charge", "what_changes": "the charge", "about": "These values are gathered from the members' own records, and the series may have further members that aren't given here. A pair of members is compared in the methods that have both. The methods disagree on it if two put it in opposite orders, each by more than any stated margin, and it's otherwise too close to tell if one is within that margin. Signs are counted likewise. A percentage is null where the mean size is within the margin. Agreement between methods doesn't show that they're right.", "quantities": [{"quantity": "the harmonic wavenumber of the highest local vibrational mode of the defect's light atoms and their neighbours, in cm⁻¹", "methods_and_checks": ["Plane-wave PAW DFT in VASP, by finite displacements, in cells of 64 to 224 sites. Each method relaxes the defect itself, on one fixed lattice. A mode counts as local only outside the host's phonon bands, so a defect with none may still vibrate faster than one whose mode lies in a gap between them. Another method's value is for the mode that is highest in r²SCAN, though it may not be that method's own highest. It's r²SCAN's value times their ratio, which may be from a smaller cell or fewer k-points. A small v is a vacancy. For modes of H, r²SCAN passed a check against 43 measured lines, mostly stretches, in Si, Ge, III–V and II–VI compounds and oxides. Taking the anharmonic fundamental where one is given, it was 3.3% off on average and 12% at worst, and its changes between defects in one host were 15% off, with the right sign in all 61 that were over 3%. Ten of those stretches have only a harmonic value, which was 5% too high on average. With the same anharmonic shifts, HSE06 was about 4% off (mostly too high), PBEsol 6% (mostly too low) and RPBE 3%."], "members": [{"member": "-1", "note": "In r²SCAN it lies 90% above the host's phonon bands. The light atom with the largest share is H (97%), which is nearest to Al at 1.74 Å and Al at 1.75 Å.", "r²SCAN": 1710.0, "HSE06": 1688.0, "PBEsol": 1641.0, "RPBE": 1661.0}, {"member": "+1", "note": "In r²SCAN it lies 297% above the host's phonon bands. The light atom with the largest share is H (94%), which is nearest to N at 1.01 Å.", "r²SCAN": 3564.0, "HSE06": 3638.0, "PBEsol": 3457.0, "RPBE": 3514.0}], "agreement": {"margin": 10.0, "all methods": {"on_each_member's_sign": {"agree": 2, "disagree": 0}, "on_each_pair's_order": {"agree": 1, "disagree": 0}}, "HSE06 against r²SCAN": {"on_each_member's_sign": {"agree": 2, "disagree": 0}, "on_each_pair's_order": {"agree": 1, "disagree": 0}, "mean_difference": 26.0, "mean_absolute_difference_as_percent_of_the_mean_size": 1.8, "mean_absolute_difference_in_changes_between_members_as_percent_of_their_mean_size": 5.2}, "PBEsol against r²SCAN": {"on_each_member's_sign": {"agree": 2, "disagree": 0}, "on_each_pair's_order": {"agree": 1, "disagree": 0}, "mean_difference": -88.0, "mean_absolute_difference_as_percent_of_the_mean_size": 3.3, "mean_absolute_difference_in_changes_between_members_as_percent_of_their_mean_size": 2.0}, "RPBE against r²SCAN": {"on_each_member's_sign": {"agree": 2, "disagree": 0}, "on_each_pair's_order": {"agree": 1, "disagree": 0}, "mean_difference": -49.5, "mean_absolute_difference_as_percent_of_the_mean_size": 1.9, "mean_absolute_difference_in_changes_between_members_as_percent_of_their_mean_size": 0.1}}}]}